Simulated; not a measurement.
{"material": "amorphous Si₅₈Y₄₂ oxide", "family": "silicate, aluminate and oxynitride glasses", "design": {"Al": 0, "Mg": 0, "Sr": 0, "La": 0, "Y": 42, "Sc": 0, "Ta": 0, "Ti": 0, "nitrogen": 0}, "nominal_atomic_percent": {"Si": 20.79, "Y": 15.05, "O": 64.16}, "method": "One small cell of this glass, which a learned potential quenched from the melt. r²SCAN in the DFT code relaxed the atoms without spin, in a cell whose volume the potential had set, and HSE06 was run on the result. A gap lies between a cell's highest filled and lowest empty levels at Γ, so tail and defect states count. The formation energy is from the elements' crystals and O₂ and N₂ molecules, with no correction. The quench is many orders of magnitude faster than any real melt's, and the glass has no hydrogen or pores, so a deposited film may be denser or lighter. This composition may crystallise or unmix when it is really melted.", "check_against_measurements": "None of these values has been checked against measurements.", "atoms_in_the_cell": {"O": 52, "Si": 17, "Y": 12}, "shows_crystalline_order": false, "formation_energy_ev_per_atom": -3.265, "r2scan_gap_ev": 4.412, "hse06_gap_ev": 5.486, "relaxation": {"converged": true, "steps": 7, "energy_change_ev": -0.116, "largest_force_left_ev_per_angstrom": 0.031}, "structure_from_the_learned_potential": {"cubic_cell_side_angstrom": 10.395, "positions_angstrom": {"O": [[1.023, 9.242, 3.351], [2.389, 4.389, 7.291], [10.218, 2.458, 7.969], [5.449, 2.141, 10.012], [2.697, 2.762, 5.222], [7.41, 6.867, 2.149], [1.695, 0.801, 8.785], [0.032, 5.198, 8.414], [3.482, 8.936, 2.652], [4.44, 3.16, 3.22], [4.414, 9.247, 7.255], [2.467, 2.199, 0.323], [0.222, 0.493, 6.399], [1.295, 4.835, 4.715], [8.705, 9.491, 1.998], [6.734, 6.239, 9.417], [2.695, 9.653, 5.204], [7.534, 8.688, 8.422], [7.183, 2.906, 3.962], [4.37, 7.691, 5.105], [3.21, 9.992, 0.234], [6.171, 5.755, 4.378], [9.149, 8.282, 4.362], [0.065, 3.38, 0.065], [4.064, 6.896, 8.735], [0.68, 0.374, 0.917], [2.371, 4.628, 10.031], [1.662, 3.943, 2.176], [5.972, 6.05, 6.955], [6.513, 4.107, 1.906], [5.065, 4.475, 8.835], [2.014, 7.693, 0.688], [5.732, 3.662, 6.068], [7.875, 1.892, 0.52], [8.32, 3.996, 8.74], [2.753, 1.009, 3.274], [8.885, 0.575, 4.015], [6.316, 10.12, 10.367], [8.631, 4.664, 5.65], [9.646, 10.268, 8.727], [3.814, 5.197, 5.329], [6.714, 9.277, 3.81], [10.21, 5.802, 2.725], [7.046, 1.367, 6.566], [2.151, 7.763, 6.754], [4.893, 1.351, 4.901], [9.809, 7.835, 7.462], [4.843, 7.827, 0.993], [5.939, 1.39, 2.138], [9.383, 7.974, 10.123], [9.872, 3.254, 3.406], [4.667, 1.685, 7.456]], "Si": [[3.52, 8.508, 6.166], [9.907, 3.762, 8.925], [6.377, 1.203, 0.579], [2.494, 9.83, 3.592], [2.505, 4.319, 5.689], [3.653, 2.061, 4.124], [0.27, 0.875, 7.946], [6.014, 2.873, 2.856], [1.633, 3.618, 0.613], [5.366, 6.041, 8.523], [5.611, 2.052, 6.194], [3.378, 8.523, 1.011], [9.138, 8.705, 8.679], [0.582, 4.475, 3.291], [8.283, 9.462, 3.627], [5.384, 5.201, 5.646], [1.973, 0.631, 0.029]], "Y": [[5.493, 7.641, 3.304], [7.064, 8.033, 0.384], [0.441, 8.849, 5.642], [1.981, 6.379, 8.606], [3.564, 2.986, 8.747], [10.366, 7.924, 1.808], [9.424, 1.296, 1.959], [8.031, 5.147, 3.423], [8.466, 5.889, 7.335], [5.977, 10.277, 8.121], [6.739, 3.969, 10.168], [8.765, 2.362, 5.407]]}}, "structure_relaxed_by_dft": {"cubic_cell_side_angstrom": 10.395, "positions_angstrom": {"O": [[1.014, 9.274, 3.377], [2.391, 4.341, 7.262], [10.235, 2.451, 7.984], [5.42, 2.123, 10.038], [2.732, 2.772, 5.165], [7.423, 6.903, 2.157], [1.689, 0.777, 8.809], [0.043, 5.193, 8.401], [3.472, 8.89, 2.696], [4.482, 3.133, 3.181], [4.36, 9.276, 7.348], [2.446, 2.193, 0.347], [0.222, 0.483, 6.423], [1.272, 4.82, 4.719], [8.666, 9.533, 2.002], [6.707, 6.208, 9.4], [2.696, 9.635, 5.224], [7.532, 8.683, 8.395], [7.178, 2.918, 3.995], [4.442, 7.723, 5.198], [3.197, 10.007, 0.287], [6.159, 5.762, 4.355], [9.147, 8.316, 4.335], [0.075, 3.405, 0.066], [4.059, 6.835, 8.688], [0.655, 0.325, 0.92], [2.402, 4.61, 10.004], [1.657, 3.984, 2.165], [5.988, 6.019, 6.945], [6.583, 4.067, 1.892], [5.07, 4.418, 8.799], [1.999, 7.715, 0.713], [5.666, 3.668, 6.035], [7.867, 1.886, 0.453], [8.336, 3.993, 8.742], [2.805, 0.98, 3.266], [8.864, 0.609, 4.019], [6.32, 10.101, 10.347], [8.644, 4.698, 5.669], [9.633, 10.269, 8.753], [3.788, 5.234, 5.301], [6.702, 9.306, 3.843], [10.207, 5.839, 2.75], [7.061, 1.41, 6.554], [2.164, 7.745, 6.764], [4.921, 1.327, 4.899], [9.82, 7.849, 7.478], [4.832, 7.854, 0.985], [6.027, 1.36, 2.14], [9.349, 7.978, 10.132], [9.846, 3.294, 3.376], [4.681, 1.679, 7.437]], "Si": [[3.53, 8.518, 6.215], [9.92, 3.761, 8.922], [6.38, 1.181, 0.564], [2.504, 9.815, 3.618], [2.515, 4.312, 5.656], [3.703, 2.043, 4.102], [0.265, 0.862, 7.972], [6.063, 2.846, 2.841], [1.644, 3.634, 0.6], [5.359, 5.984, 8.489], [5.617, 2.063, 6.18], [3.365, 8.528, 1.044], [9.128, 8.709, 8.688], [0.565, 4.499, 3.278], [8.261, 9.5, 3.634], [5.368, 5.215, 5.624], [1.95, 0.623, 0.06]], "Y": [[5.487, 7.676, 3.339], [7.038, 8.005, 0.371], [0.44, 8.842, 5.633], [1.981, 6.365, 8.57], [3.556, 2.944, 8.738], [10.341, 7.983, 1.824], [9.399, 1.312, 1.937], [8.021, 5.175, 3.419], [8.451, 5.892, 7.372], [5.987, 10.281, 8.098], [6.733, 3.937, 10.153], [8.767, 2.39, 5.393]]}}, "run_times": ["a learned potential's quench at 7 K/ps in LAMMPS, 4 melts to a run, 4 runs (399 atoms): 2,358 to 3,654 s each on 4 vCPUs (AMD EPYC).", "a learned potential's quench of 6 small cells in LAMMPS (81 atoms): 161 s on 4 vCPUs (Intel Xeon).", "r²SCAN relaxation, 6 runs (78 to 81 atoms): 40 to 55 s each on 16 vCPUs (AMD EPYC, Intel Xeon).", "r²SCAN single point, 6 runs (78 to 81 atoms): 6 to 11 s each on 16 vCPUs (AMD EPYC, Intel Xeon).", "HSE06 single point, 6 runs (78 to 81 atoms): 20 to 54 s each on 16 vCPUs (Intel Xeon)."]}